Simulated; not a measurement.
{"formula": "LaAgZn2", "space_group": "Pnma", "property": "plasma frequency and Fermi velocity", "method": {"name": "r²SCAN", "program": "The DFT code and BoltzTraP2 26.3.1", "known_error": "In our tests on 28 metals, its plasma frequencies missed the measured ones by 13% in the median and were mostly too high, most of all in the magnets Fe and FeSn, at 1.7 and 2.6 times the measured."}, "notes": ["BoltzTraP2 interpolated the bands from 1932 irreducible k-points. The sums over the Fermi surface are at 300 K, without spin–orbit coupling. The plasma frequency is Drude's, unscreened. All electrons are taken to have one mean free path λ, which isn't calculated. Correlations that make electrons heavier are left out."], "caution": "The crystal's structure or ground state is in some doubt; see the notes after the results.", "structure": {"cell": {"a": 7.088, "b": 4.538, "c": 10.366}, "sites": [["La", "4c", 0.2142, 0.25, 0.1662], ["Ag", "4c", 0.4693, 0.25, 0.9007], ["Zn", "4c", 0.0934, 0.25, 0.8581], ["Zn", "4c", 0.2949, 0.25, 0.4591]], "relaxed_in": "r²SCAN", "starting_structure": "a guess, made by putting other elements into another crystal's structure, and relaxing or resizing it with learned potentials"}, "values": {"plasma_frequency_eV": 2.96, "rms_fermi_velocity_1e5_m_per_s": 3.09, "resistivity_times_mean_free_path_1e-16_ohm_m2": 19.2, "lowest_plasma_frequency_eV": 2.67, "highest_plasma_frequency_eV": 3.26, "resistivity_times_mean_free_path_along_best_axis_1e-16_ohm_m2": 16.7, "resistivity_times_mean_free_path_along_worst_axis_1e-16_ohm_m2": 22.3}, "ground_state": {"method": "r²SCAN", "program": "dft", "energy_above_hull_meV_per_atom": 10, "magnetic_order": "none"}, "notes_on_the_results": {"notes": ["The plasma frequency is 3.26 eV along b, 2.92 along c and 2.67 along a, with a root mean square of 2.96. On their own k-mesh, these sums have 0.73 states per eV and atom at the Fermi level.", "The resistivity times λ is 16.7 × 10⁻¹⁶ Ω m² along b, 19.4 along c and 22.3 along a, with a harmonic mean of 19.2.", "The remaining notes are on the crystal's structure and ground state.", "Learned potentials relaxed some other structures of this formula and put them higher, and DFT didn't calculate them, so one may still be lower."]}, "run_times": {"this_property": ["r²SCAN single point with band energies, 10 runs (16 atoms, 144 k-points): from 14 s (bands at 54 k-points) to 75 s (bands at 966 k-points) on 16 vCPUs (AMD EPYC), summing to 6.6 min.", "BoltzTraP2, band interpolation and Boltzmann transport, 5 runs (16 atoms): from 4 s (9 bands, 54 irreducible k-points) to 32 s (10 bands, 1,932 irreducible k-points) on 4 vCPUs (AMD EPYC), summing to 53 s.", "Together these used 1.8 vCPU-hours."]}}